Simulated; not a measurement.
{"film": "amorphous Ga–Zn oxide (Ga:Zn = 1:1)", "defect": "one F in place of an O", "series": "F atoms in place of O in amorphous Ga–Zn oxide (Ga:Zn = 1:1), from site to site", "method": "Plane-wave PAW DFT in our DFT code, at the one k-point (¼, ¼, ¼) and at the film's own fixed lattice. r²SCAN found the structures, with the middle of a smooth cutoff at 330 eV in the searches and then at 540 eV. HSE06, DD-PBE0 and HISS are single points at those structures, at 510 eV. DD-PBE0 has 1/ε∞ = 0.306 of exact exchange, by the film's calculated ε∞, and HISS is a double range-separated hybrid. An even number of electrons was relaxed without spin, and then tested for a lower magnetic state in r²SCAN, but not in the hybrids. \"HSE06, relaxed\" is no single point, but has each structure converged again in HSE06. At each charge DFT relaxed starting structures about the site. Where a first round of those gave a form of the wanted sort, with an even number of electrons, a learned potential proposed more. The lowest form of that sort was taken, which needn't be the lowest in the cell. Where hops were searched, it then settled, step by step, into any lower minimum that it reaches with its charge kept, either over less than 0.2 eV or, if that minimum is no hop away, by a way no higher than its lowest hop. The film wasn't annealed about it. At +1 it's the ion F⁻ at the chosen O's site, or within 2.5 Å of it. At −1, r²SCAN searched for a form that traps two further electrons on metals, of which one lies within 4.2 Å of that site or of the ion. Where there is none, or the level (+1/−1) lies over the conduction edge, it's a shallow donor as far as this search shows, and any such trap is at most metastable. Its starts had the ion at or beside its site, so that form and level are for an ion that has had no time to diffuse away. Parting into a neutral vacancy and a distant ion is often lower, and is estimated apart, where both were calculated. That adds the vacancy's formation energy to that of the added ion that is its cell's lowest in r²SCAN, with no interaction or barrier. Charge 0 wasn't searched, since all three traps of one electron that we tested gave it to the band in a larger cell. A hop moves the defect by over 1.5 Å, or changes which anions are bonded to each other. It keeps its charge all the way, and in r²SCAN has a barrier back of at least 0.15 eV. Ways on which the charge leaves for a band weren't aimed at, and don't count. A move of under 2.5 Å counts only if the ion both loses a metal and gains one. Changing places with an O was hardly searched. A hop may only cross the void that it's in, and leaving that can take several times as much, so the lowest doesn't show how mobile it is. Its hops were aimed at places between the film's atoms. Most leave its own site vacant, though an O may move in. Those by way of a second vacancy, which may be far lower, weren't searched. A hop's barrier is r²SCAN's highest saddle over the start, with no zero-point energy or correction for images. Where it has several, those within 0.1 eV of that one were tested too, and some lower ones, as where its prefactor is large. Its rate adds the waiting time over any of them that lengthens the wait by a quarter or more in some method. An untested one may still be the slowest. A rate is along that one way, and counts no time in any minimum but the start. A hop's end may fall further. A single hop may be undone, so these aren't the activation energies of diffusion. Climbing-image nudged elastic bands (NEBs) ran towards the likeliest neighbouring minima. A saddle was sought at each hump, and any that converged was relaxed down both sides, until saddles, or NEBs with no hump, joined the two ends, or a few rounds had run. The lowest hops found are given, with each sort of end in turn. Rates are from harmonic transition-state theory with quantum modes and no thermal expansion, times Skodje and Truhlar's tunnelling factor for a parabolic barrier. A prefactor is one saddle's rate divided by exp(−barrier/kT), so it includes the zero-point energy, which the barrier leaves out. Every method's rate has r²SCAN's prefactor, in which any other mode within 15 cm⁻¹ of zero counts as 15. The modes are the whole cell's, at the lower cutoff. Structures and charges are r²SCAN's. A way that was still unjoined after a few rounds of NEBs was dropped, unless those put it under every joined hop, in which case more were run. In, Ga and Zn count as bonded to O, F or N within 2.65, 2.35 and 2.5 Å, and to Cl within 0.35 more. Two anions are bonded within 2.1 Å, or 2.3 with Cl. A metal's count of O leaves out an added O₂. Its bond to O is broken or made if it passes that length by 0.15 Å on both sides.", "film's_making": "The film is modelled by 8 cubic, periodic and stoichiometric cells of 162 atoms, with no surface and no hydrogen of their own. A learned potential cooled each from a melt, at 10 K/ps from 1,900 to 700 K, at no pressure. r²SCAN relaxed the cells to zero pressure, though a cube keeps a shear stress of about 1 GPa, and aged them: it put a vacancy (neutral, and +2) or a proton at each O, or a hydride beside each metal atom, relaxed, undid that and relaxed again, and kept any form that was over 0.04 eV lower with no O–O or metal–metal bond. A wider search can still find lower ones. A sputtered or ALD film isn't made so, and its structure may differ.", "known_errors": "At 14 sites of seven such defects in two compositions, r²SCAN's search was repeated with about twice the starts and paths. Two, of F and Cl in an O's place, found lower starts and hadn't ended. Of the others' 14 lowest barriers, eight stayed within 0.05 eV, and six fell, by 3 to 23%, so a lower hop is often missed. Converged again in cells four times as large, in r²SCAN at the lower cutoff, 13 barriers moved by 0.06 eV (root mean square; 4% of their mean), and one of them by about 20%. Another, which moves 26 atoms, didn't converge there. At the same structures, 94 r²SCAN barriers, none of them O₂'s, differed in VASP by 0.05 eV (root mean square; 4% of their mean), and the oxide ion's by 9%. Against the RPA at the same structures, 131 barriers of F, Cl, N₂ and the oxide ion differed by 8% in r²SCAN, 4% in HSE06, 5% in DD-PBE0 and 14% in HISS (root mean squares, over their mean of 1.3 eV). These defects' prefactors weren't tested, and nor was the harmonic approximation.", "lab_check": "We know of no measured barrier or rate that is surely this defect's, so these values are unchecked.", "cell": {"atoms": "Ga36 Zn36 O90", "side_Å": 12.7, "film's_density_g/cm³": 5.17}, "site": "cell 5, site 101 (Ga2Zn), an O that was chosen at random, apart from its cell's others", "charges": [{"charge": "+1", "start": {"it_is": "a fluoride ion", "its_anions": [{"atom": "F", "its_metals_(and_how_many_O_each_has)": "Ga at 1.87 Å (3 O), Ga at 1.93 Å (3 O)", "Bader_charge_e": -0.76}]}, "search": "54 relaxations at neighbouring places, 20 NEBs and 15 saddles, some of which may be the same", "hops": [{"hop": "F moves to another place", "its_move_Å": 1.86, "its_metals": {"kept": "none", "lost": "Ga2", "gained": "GaZn"}, "from_its_site_at_the_start_and_the_end_Å": [0.4, 1.8], "an_O_ends_within_1_Å_of_where_it_was": false, "saddles_on_the_way": 2, "film's_change": {"furthest_move": "F by 1.86 Å", "move_over_0.5_Å": "1 F, 4 Ga, 3 Zn and 2 O", "bonds_broken": "2 Ga–O and 5 Zn–O", "bonds_made": "3 Ga–O and 2 Zn–O"}, "saddle": {"its_unstable_mode_moves_most": "F", "its_anions": [{"atom": "F", "its_metals_(and_how_many_O_each_has)": "Ga at 2.02 Å (4 O), Zn at 2.41 Å (3 O)", "Bader_charge_e": -0.81}], "atoms_within_3.5_Å_of_the_moving_F_xyz": "F 0.00 0.00 0.00; Ga -0.54 0.05 -1.94; Zn 1.01 -2.13 -0.50; O 0.55 -1.41 -2.21; O 0.26 1.76 -2.05; O -2.30 -0.11 -1.47; Ga -0.71 1.68 2.30; Zn 2.20 1.40 -1.65; O 0.73 -2.75 1.27; O 1.02 2.03 2.53", "imaginary_wavenumber_cm⁻¹": 106}, "end": {"it_is": "a fluoride ion", "its_anions": [{"atom": "F", "its_metals_(and_how_many_O_each_has)": "Ga at 2.03 Å (4 O), Zn at 2.05 Å (3 O)", "Bader_charge_e": -0.79}]}, "end_over_the_start_eV": {"r²SCAN": 0.81, "HSE06": 0.86, "DD-PBE0": 0.88, "HISS": 0.96, "HSE06, relaxed": 0.86}, "barrier_eV": {"r²SCAN": 1.21, "HSE06": 1.25, "DD-PBE0": 1.32, "HISS": 1.43, "HSE06, relaxed": 1.25}, "barrier's_range_across_methods": {"eV": 0.22, "percent_of_their_mean": 17}, "zero-point_change_eV": -0.04, "rates": {"100 °C": {"prefactor_THz": 19.0, "log10_of_the_rate_per_second": {"r²SCAN": -3.1, "HSE06": -3.7, "DD-PBE0": -4.6, "HISS": -6.0, "HSE06, relaxed": -3.6}, "range_in_decades": 2.9}, "250 °C": {"prefactor_THz": 16.0, "log10_of_the_rate_per_second": {"r²SCAN": 1.5, "HSE06": 1.1, "DD-PBE0": 0.5, "HISS": -0.5, "HSE06, relaxed": 1.1}, "range_in_decades": 2.1}, "400 °C": {"prefactor_THz": 15.0, "log10_of_the_rate_per_second": {"r²SCAN": 4.1, "HSE06": 3.8, "DD-PBE0": 3.3, "HISS": 2.5, "HSE06, relaxed": 3.8}, "range_in_decades": 1.6}}}], "barriers_of_the_other_hops_that_were_found,_in_r²SCAN_at_the_lower_cutoff_eV": [2.11, 2.19], "notes": ["While its hops were searched, it settled 0.08 eV under the first search's lowest form, in r²SCAN, and they start from there."]}], "note_on_the_runs": "A run of rough relaxations has up to four, with the time of all and the steps of the longest.", "run_times": ["rough r²SCAN relaxations of a search, in our DFT code, 15 runs (162 atoms): 214 to 913 s each on 4 vCPUs (AMD EPYC, Intel Xeon).", "rough r²SCAN bands, with their saddles and descents, in our DFT code, 20 runs (162 atoms): 215 to 6,414 s each on 4 vCPUs (AMD EPYC, Intel Xeon).", "r²SCAN saddle search and single point, in our DFT code (162 atoms): 327 s on 8 vCPUs (Intel Xeon).", "single points in HSE06, DD-PBE0, HISS, with the search for lower states, in our DFT code, 2 runs (162 atoms): 37 to 40 s each on one H100.", "HSE06 saddle search and single point, in our DFT code (162 atoms): 32 s on one H100.", "r²SCAN relaxation and single point, in our DFT code (162 atoms): 238 s on 8 vCPUs (Intel Xeon).", "HSE06 relaxation and single point, in our DFT code (162 atoms): 22 s on one H100.", "the whole cell's rough r²SCAN force constants, by finite differences, in our DFT code, 2 runs (162 atoms): 191 to 192 s each on one H100."]}